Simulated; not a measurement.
{"formula": "Mg5Ge3", "space_group": "I4/mcm", "property": "Bader charges", "method": {"name": "r²SCAN, with Bader's analysis of the density", "program": "our DFT code", "known_error": "In our tests on over 100 crystals, our DFT code's and VASP's mean charges of an element differed by 0.01 e in the median, and by about 0.3 e at most, in perchlorates, where our DFT code's match a calculation with all the electrons."}, "notes": ["Sites are numbered by element in the order of the structure's list, and are given only where an element's atoms differ by 0.05 e or more.", "A Bader charge is not an oxidation state: in a salt it's usually smaller, and in an alloy it also counts how the atoms share the space.", "Our own script averages the atoms' charges, and gives any maximum of the density on a bond between two like atoms of a non-metal or metalloid to those atoms.", "Electrons between the atoms, as in an electride, count as an atom's unless the density has a maximum there."], "structure": {"cell": {"a": 6.828, "c": 13.673}, "sites": [["Mg", "4c", 0, 0, 0], ["Mg", "16l", 0.1739, 0.6739, 0.148], ["Ge", "4a", 0, 0, 0.25], ["Ge", "8h", 0.3715, 0.8715, 0]], "relaxed_in": "r²SCAN", "starting_structure": "a guess, made by putting other elements into another crystal's structure, and relaxing or resizing it with learned potentials"}, "values": {"mean_charges_e": {"Mg": 1.51, "Ge": -2.51}, "charges_of_unlike_sites_e": {"Mg1": 1.57, "Mg2": 1.49, "Ge1": -3.05, "Ge2": -2.24}, "mean_basin_volumes_Å3": {"Mg": 7.8, "Ge": 40.2}}, "ground_state": {"method": "r²SCAN", "program": "our DFT code", "energy_above_hull_meV_per_atom": 147, "magnetic_order": "none"}, "run_times": {"this_property": ["Our DFT code, r²SCAN single point with Bader charges (16 atoms, 288 k-points): 38 s on 4 vCPUs (AMD EPYC)."]}}